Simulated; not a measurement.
{"property": "nucleation of a metal on a surface: a small cluster, flat against heaped", "metal": "Mn", "atoms": 3, "substrate": "bare β-Si₃N₄(0001)", "series": ["Mn clusters on bare β-Si₃N₄(0001), by the number of atoms", "Clusters of 3 atoms on bare β-Si₃N₄(0001), by the metal", "Clusters of 3 Mn atoms, by the substrate"], "slab": "The slab was cut from the bulk crystal, with five atomic planes. Its lowest layers are held at the bulk's places, and their cut bonds are capped with H. Its top was annealed with the learned potential PET-MAD-S 1.6, and r²SCAN+rVV10 then chose among several forms. Its cell has 123 atoms. This is the cleaved face, whose threefold Si and twofold N atoms have states in the gap. The crystal's own narrow channels run straight through the slab, to its held back. So a structure in which the slab's atoms have moved far can count some of that gain as binding.", "method": "Plane-wave PAW DFT, with a dipole correction, a 2×2 k-mesh and 0.03 eV of Gaussian smearing, from which the energies are extrapolated to none. r²SCAN+rVV10 (cutoff 510 eV) chose the structures. PBEsol (510 eV) and rev-vdW-DF2 (510 eV) relaxed those again wherever they give a value, with no wider search. All are on r²SCAN+rVV10's lattice. In the DFT code each final energy had a search for lower electronic states with collinear spins, which doesn't try every magnetic order. There is no spin–orbit, zero-point or thermal term, and no vibrations were calculated. The free atom is in each method's lowest state, which needn't be the real atom's.", "search": "The learned potentials PET-MAD-S v1.6.0 and PET-OMat-S v1.0.0 (with D3) and a third one relaxed 370 random, grown and altered starts, and any that split or came within 4.3 Å of its periodic image was dropped. r²SCAN+rVV10 at 450 eV on a 1×1 k-mesh shifted off Γ began to relax 13 of their low structures, and went on with 7, of which 2 had the full settings. A potential also chose some of the relaxations' steps, but every structure here ends on DFT's own forces (at most 0.06 eV/Å, or 0.08 in the other relaxed methods).", "definitions": "A cluster is heaped if an atom sits on top of others, or stands over 1.2 Å above one and clearly further from the slab, so an upright one counts. Any other is called flat, and can be tilted, puckered or even three-dimensional. Either may be a saddle. One under which a bond of the slab has parted counts apart, as reacted. Reactions, alloying and defects weren't searched for. But for their difference, the energies are of the lower of flat and heaped, and a positive binding is a gain.", "known_errors": "This method missed our own marks against measurements. In r²SCAN+rVV10, dimers' binding on metals had a median error of 47% (0.09 eV; always guessing the measured median gives 34%), too strong in 6 of 14, with the right sign in 10 of 11 changes over 0.1 eV. Lone atoms' binding, nearly all on metals, had a median error of 26% (0.53 eV; always guessing the measured median gives 15%), too strong in 21 of 26, with the right sign in 48 of 62 changes over 0.1 eV. Whether the flat cluster of six is the lower gave the observed wetting in 50 of 59 pairs, and wrongly said 'wets' in 9 and 'does not wet' in 0, while guessing that metals alone are wetted gets 50. No nitride, silica or passivated face was among these. A search of twice the effort from another seed, on 25 random pairs of this sort, ended over 0.1 eV lower for 8 of 129 structures and as much higher for 1 (by at most 1.2 eV, or 11% of that one's binding against free atoms). It found 6 forms that the first hadn't, and missed 3. With a denser mesh (and a metal one layer thicker) or a wider sheet, the binding per atom of 12 clusters of four against free atoms moved by at most 0.09 eV (2%). Heaped less flat moved by at most 0.11 eV (10% of its mean size), but for one case whose new search missed the lowest heap, by 2.0 eV.", "doubts": ["Some of these results are doubtful; see the notes after them."], "note": "Its heaped form reaches 2.4 Å deeper than the flat one, into the surface or a hollow of it, and so isn't a mound on top.", "energies_eV": {"heaped less flat, for the whole cluster (positive if flat is lower)": {"r²SCAN+rVV10": 1.28, "rev-vdW-DF2": 1.26}, "binding per atom, against lone adatoms": {"r²SCAN+rVV10": -0.43, "PBEsol": -0.41, "rev-vdW-DF2": -0.32}, "binding of the last atom, against a lone adatom": {"r²SCAN+rVV10": 0.07, "PBEsol": -0.38, "rev-vdW-DF2": 0.13}, "binding per atom, against free atoms": {"r²SCAN+rVV10": 4.06, "PBEsol": 4.38, "rev-vdW-DF2": 3.93}}, "agreement_on_the_sign": {"heaped less flat, for the whole cluster (positive if flat is lower)": "all 2 methods agree", "binding per atom, against lone adatoms": "all 3 methods agree"}, "changes_of_form": ["In PBEsol the heaped cluster became flat."], "structures_in_r²SCAN+rVV10": {"surface_cell_ang": [[13.16, 0.0], [-6.58, 11.4]], "flat": {"shape": "planar", "raised_atoms": 0, "distances_between_neighbours_ang": [2.6, 2.84, 2.88], "each_atom's_nearest_in_the_slab_ang": ["N 1.92", "N 1.91", "N 1.93"], "heights_over_the_clean_slab's_highest_atom_but_H_ang": [1.24, 1.14, 1.17], "largest_move_of_a_slab_atom_but_H_ang": 0.38, "bader_charge_e": 2.04, "atoms'_Hirshfeld_moments_muB": [4.5, -4.1, 4.4], "moment_of_the_cell_muB": 5.0, "highest_filled_and_lowest_empty_level_on_the_mesh_from_the_vacuum_eV": [-5.02, -3.88], "binding_within_the_cluster_lifted_off_and_frozen_eV": 1.9, "binding_of_that_frozen_cluster_to_the_slab_eV": 10.27, "distance_to_its_periodic_image_ang": 10.7, "atoms_from_its_middle_ang": ["Mn 1.70 0.05 0.06", "Mn -0.83 -1.32 -0.04", "Mn -0.87 1.27 -0.02"], "nearest_slab_atoms_ang": ["N -2.11 -1.45 -1.46", "N 2.11 -1.06 -1.46", "N -0.38 2.43 -1.48", "Si 1.00 -2.35 -1.42", "Si -2.70 0.16 -1.38", "Si 1.28 2.14 -1.41", "Si 2.57 -0.22 -2.88", "Si -1.66 -2.28 -2.87", "Si -1.34 2.42 -2.88", "N 0.08 -2.45 -2.90", "N 1.84 1.36 -2.89", "N -2.35 0.99 -2.89"]}, "heaped": {"shape": "planar", "raised_atoms": 2, "distances_between_neighbours_ang": [2.76, 2.86, 3.14], "each_atom's_nearest_in_the_slab_ang": ["N 2.22, N 2.33, N 2.37, N 2.52", "N 1.96", "N 2.00"], "heights_over_the_clean_slab's_highest_atom_but_H_ang": [-1.22, 1.17, 1.31], "largest_move_of_a_slab_atom_but_H_ang": 0.48, "bader_charge_e": 2.65, "atoms'_Hirshfeld_moments_muB": [4.3, -4.5, 4.5], "moment_of_the_cell_muB": 5.0, "highest_filled_and_lowest_empty_level_on_the_mesh_from_the_vacuum_eV": [-4.84, -3.61], "binding_within_the_cluster_lifted_off_and_frozen_eV": 1.87, "binding_of_that_frozen_cluster_to_the_slab_eV": 9.03, "distance_to_its_periodic_image_ang": 10.6, "atoms_from_its_middle_ang": ["Mn -0.37 0.38 -1.64", "Mn -1.12 -0.77 0.75", "Mn 1.49 0.39 0.89"], "nearest_slab_atoms_ang": ["N -2.32 -1.16 -0.75", "N 1.76 -0.74 -0.74", "N -0.53 2.42 -0.79", "N -2.50 1.22 -2.10", "N 1.61 1.58 -2.15", "Si 1.12 2.38 -0.55", "Si -2.95 0.42 -0.50", "N -0.17 -2.09 -2.13", "Si 0.70 -2.07 -0.53", "Si -1.54 2.72 -2.07", "Si 2.40 0.01 -2.12", "Si -1.93 -2.06 -2.12", "N -0.59 2.59 -3.58", "N 1.81 -0.78 -3.58", "N -2.32 -1.15 -3.58", "Si 1.14 2.43 -3.58", "Si -3.03 0.43 -3.57"]}}, "lone_adatom": {"binding_against_the_free_atom_eV": {"r²SCAN+rVV10": 4.49, "PBEsol": 4.79, "rev-vdW-DF2": 4.25}, "in_r²SCAN+rVV10": {"each_atom's_nearest_in_the_slab_ang": ["N 2.04, N 2.14, N 2.26"], "heights_over_the_clean_slab's_highest_atom_but_H_ang": [0.17], "largest_move_of_a_slab_atom_but_H_ang": 0.37, "bader_charge_e": 1.22, "atoms'_Hirshfeld_moments_muB": [4.1], "moment_of_the_cell_muB": 3.0, "highest_filled_and_lowest_empty_level_on_the_mesh_from_the_vacuum_eV": [-5.44, -3.54]}}, "free_atom's_unpaired_electrons": {"r²SCAN+rVV10": 5.0, "PBEsol": 5.0, "rev-vdW-DF2": 5.0, "HSE06+D3(BJ)": 5.0}, "clean_slab_in_r²SCAN+rVV10": {"band_edges_from_the_vacuum_on_a_3x3_mesh_through_Gamma_eV": [-6.19, -3.34]}, "other_runs": "Those of the lone adatom, the clean slab and the other references are in this pair's record of two atoms, and each smaller cluster's in its own.", "notes_on_the_results": {"doubts": ["An atom of the heaped cluster lies 1.2 Å below the slab's highest atom but H, and so in the surface or a hollow of it."]}, "run_times": ["relaxations with a learned potential, and not DFT, 3 runs (126 atoms): 1 to 21 s each on one shared H100.", "search for a cluster's structures on the learned potential PET-MAD-S v1.6.0 (126 atoms): 1,259 s on 8 vCPUs (AMD EPYC).", "search for a cluster's structures on the learned potential PET-OMat-S v1.0.0 (126 atoms): 707 s on 8 vCPUs (AMD EPYC).", "r²SCAN+rVV10 points of a first look at a cluster, in the DFT code, 3 runs (126 atoms): 118 to 259 s each on 8 vCPUs (AMD EPYC, AMD EPYC 9755).", "r²SCAN+rVV10 points of a first look at a cluster (first steps chosen on PET-MAD-S v1.6.0, corrected to them), in the DFT code, 7 runs (126 atoms): 181 to 634 s each on 8 vCPUs (AMD EPYC, AMD EPYC 9755, Intel Xeon).", "r²SCAN+rVV10 points of a first look at a cluster (first steps chosen on PET-OMat-S v1.0.0, corrected to them), in the DFT code, 3 runs (126 atoms): 189 to 481 s each on 8 vCPUs (AMD EPYC, AMD EPYC 9755, Intel Xeon).", "r²SCAN+rVV10 points that relax a cluster (first steps chosen on PET-OMat-S v1.0.0, corrected to them), in the DFT code, 2 runs (126 atoms): 99 to 535 s each on 8 vCPUs (AMD EPYC, Intel Xeon).", "r²SCAN+rVV10 points that relax a cluster, in the DFT code (126 atoms): 199 s on 8 vCPUs (AMD EPYC).", "r²SCAN+rVV10 points that relax a cluster (first steps chosen on PET-MAD-S v1.6.0, corrected to them), in the DFT code, 4 runs (126 atoms): 305 to 1,314 s each on 8 vCPUs (AMD EPYC, Intel Xeon).", "r²SCAN+rVV10 points that relax a cluster, with the search for lower states, in the DFT code (126 atoms): 419 s on 16 vCPUs (AMD EPYC).", "r²SCAN+rVV10 points that relax a cluster, with the search for lower states (first steps chosen on PET-MAD-S v1.6.0, corrected to them), in the DFT code (126 atoms): 583 s on 16 vCPUs (AMD EPYC).", "PBEsol points that relax a cluster, with the search for lower states, in the DFT code, 2 runs (126 atoms): 378 to 857 s each on 16 vCPUs (AMD EPYC, Intel Xeon).", "rev-vdW-DF2 points that relax a cluster, with the search for lower states, in the DFT code (126 atoms): 350 s on 16 vCPUs (AMD EPYC).", "r²SCAN+rVV10 single points of a cluster lifted off its slab, with the search for lower states, in the DFT code, 2 runs (3 atoms): 389 to 653 s each on 8 vCPUs (Intel Xeon).", "PBEsol points that relax a cluster, with the search for lower states (first steps chosen on PET-MAD-S v1.6.0, corrected to them), in the DFT code (126 atoms): 954 s on 16 vCPUs (Intel Xeon).", "rev-vdW-DF2 points that relax a cluster, with the search for lower states (first steps chosen on PET-MAD-S v1.6.0, corrected to them), in the DFT code (126 atoms): 876 s on 16 vCPUs (AMD EPYC)."]}